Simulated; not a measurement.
{"series": "Ordered monolayers: R = dodecyl; bare WC(0001), ending in W; 3.90 molecules per nm²", "what_changes": "the head", "about": "These values are gathered from the members' own records, and the series may have further members that aren't given here. A pair of members is compared in the methods that have both. The methods disagree on it if two put it in opposite orders, each by more than any stated margin, and it's otherwise too close to tell if one is within that margin. Signs are counted likewise. A percentage is null where the mean size is within the margin. Agreement between methods doesn't show that they're right.", "quantities": [{"quantity": "the energy of the equation, per molecule, in eV", "methods_and_checks": ["Plane-wave PAW DFT in VASP 6.6.1, at 0 K with no vibrations. rev-vdW-DF2 relaxed the structures, and r²SCAN+rVV10, optB88-vdW and BEEF-vdW are single points on those. These calculations missed our marks against measured monolayers, as their changes of work function are off by 69 to 87%, mostly too negative, and their energies are unchecked. A second, harder search of 55 random layers found a packing over 0.1 eV lower for 3 of them, by up to 0.3 eV (16%). It moved their changes of work function, which depend strongly on the packing, by about 0.14 eV (12%) on average, and by up to 1.6 eV."], "members": [{"member": "R–COOH → RCOO* + ½ H₂", "note": "A carboxylate has bent over, and binds through its carbon too, with two single C–O bonds. Its dipole is unlike the upright form's.", "rev-vdW-DF2": -2.88, "r²SCAN+rVV10": -2.9, "optB88-vdW": -3.3, "BEEF-vdW": -2.19}, {"member": "R–NH₂ → RNH₂*", "rev-vdW-DF2": -2.08, "r²SCAN+rVV10": -2.14, "optB88-vdW": -2.46, "BEEF-vdW": -1.49}, {"member": "R–PO(OH)₂ → RPO₃H* + ½ H₂", "rev-vdW-DF2": -3.65, "r²SCAN+rVV10": -3.71, "optB88-vdW": -4.14, "BEEF-vdW": -3.01}, {"member": "R–SH → RS* + ½ H₂", "rev-vdW-DF2": -3.53, "r²SCAN+rVV10": -3.67, "optB88-vdW": -3.79, "BEEF-vdW": -2.89}], "agreement": {"margin": 0.1, "all methods": {"on_each_member's_sign": {"agree": 4, "disagree": 0}, "on_each_pair's_order": {"agree": 5, "disagree": 0, "too_close_to_tell": 1}}, "r²SCAN+rVV10 against rev-vdW-DF2": {"on_each_member's_sign": {"agree": 4, "disagree": 0}, "on_each_pair's_order": {"agree": 5, "disagree": 0, "too_close_to_tell": 1}, "mean_difference": -0.07, "mean_absolute_difference_as_percent_of_the_mean_size": 2.3, "mean_absolute_difference_in_changes_between_members_as_percent_of_their_mean_size": 6.7}, "optB88-vdW against rev-vdW-DF2": {"on_each_member's_sign": {"agree": 4, "disagree": 0}, "on_each_pair's_order": {"agree": 6, "disagree": 0}, "mean_difference": -0.387, "mean_absolute_difference_as_percent_of_the_mean_size": 12.8, "mean_absolute_difference_in_changes_between_members_as_percent_of_their_mean_size": 13.6}, "BEEF-vdW against rev-vdW-DF2": {"on_each_member's_sign": {"agree": 4, "disagree": 0}, "on_each_pair's_order": {"agree": 6, "disagree": 0}, "mean_difference": 0.64, "mean_absolute_difference_as_percent_of_the_mean_size": 21.1, "mean_absolute_difference_in_changes_between_members_as_percent_of_their_mean_size": 5.6}}}, {"quantity": "the change of work function, in eV", "methods_and_checks": ["Plane-wave PAW DFT in VASP 6.6.1, at 0 K with no vibrations. rev-vdW-DF2 relaxed the structures, and r²SCAN+rVV10, optB88-vdW and BEEF-vdW are single points on those. These calculations missed our marks against measured monolayers, as their changes of work function are off by 69 to 87%, mostly too negative, and their energies are unchecked. A second, harder search of 55 random layers found a packing over 0.1 eV lower for 3 of them, by up to 0.3 eV (16%). It moved their changes of work function, which depend strongly on the packing, by about 0.14 eV (12%) on average, and by up to 1.6 eV."], "members": [{"member": "R–COOH → RCOO* + ½ H₂", "note": "A carboxylate has bent over, and binds through its carbon too, with two single C–O bonds. Its dipole is unlike the upright form's.", "rev-vdW-DF2": -1.36, "r²SCAN+rVV10": -1.54, "optB88-vdW": -1.31, "BEEF-vdW": -1.26}, {"member": "R–NH₂ → RNH₂*", "rev-vdW-DF2": -2.59, "r²SCAN+rVV10": -2.73, "optB88-vdW": -2.6, "BEEF-vdW": -2.54}, {"member": "R–PO(OH)₂ → RPO₃H* + ½ H₂", "rev-vdW-DF2": -2.76, "r²SCAN+rVV10": -2.9, "optB88-vdW": -2.74, "BEEF-vdW": -2.64}, {"member": "R–SH → RS* + ½ H₂", "rev-vdW-DF2": -2.16, "r²SCAN+rVV10": -2.4, "optB88-vdW": -2.13, "BEEF-vdW": -2.09}], "agreement": {"margin": 0.3, "all methods": {"on_each_member's_sign": {"agree": 4, "disagree": 0}, "on_each_pair's_order": {"agree": 5, "disagree": 0, "too_close_to_tell": 1}}, "r²SCAN+rVV10 against rev-vdW-DF2": {"on_each_member's_sign": {"agree": 4, "disagree": 0}, "on_each_pair's_order": {"agree": 5, "disagree": 0, "too_close_to_tell": 1}, "mean_difference": -0.175, "mean_absolute_difference_as_percent_of_the_mean_size": 7.9, "mean_absolute_difference_in_changes_between_members_as_percent_of_their_mean_size": 7.3}, "optB88-vdW against rev-vdW-DF2": {"on_each_member's_sign": {"agree": 4, "disagree": 0}, "on_each_pair's_order": {"agree": 5, "disagree": 0, "too_close_to_tell": 1}, "mean_difference": 0.0225, "mean_absolute_difference_as_percent_of_the_mean_size": 1.2, "mean_absolute_difference_in_changes_between_members_as_percent_of_their_mean_size": 4.1}, "BEEF-vdW against rev-vdW-DF2": {"on_each_member's_sign": {"agree": 4, "disagree": 0}, "on_each_pair's_order": {"agree": 5, "disagree": 0, "too_close_to_tell": 1}, "mean_difference": 0.085, "mean_absolute_difference_as_percent_of_the_mean_size": 3.8, "mean_absolute_difference_in_changes_between_members_as_percent_of_their_mean_size": 5.2}}}]}